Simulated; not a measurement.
{"material": "Fm-3m PbTe(100) on Fd-3m C(100)", "family": "junctions of semiconductors and insulators", "design": {"substrate": "C", "film": "PbTe", "fit": 1}, "method": "One abrupt interface between two stoichiometric slabs in vacuum, at 0 K, with the film strained to the substrate. Indices are on the axes of each space group's standard setting. Each crystal was relaxed beforehand in r²SCAN+rVV10 in VASP. The learned potential PET-MAD ranked its faces and endings, and with D3 chose the arrangement, and but for magnetic metals and some other magnets set the film's thinning and inner displacements and each slab's far face, which DFT holds as they are. r²SCAN+rVV10 in our DFT code (PAW, 480 eV, dipole correction) relaxed up to 6 Å on each side of the interface, and the same atoms of each slab alone, for up to three pairs of endings. The values are those of the pair with the highest work of separation less the cost of its two cuts, which is the potential's less what the bare slabs gain in DFT. Band edges are those of the unstrained bulk crystals in HSE06, plus any spin–orbit shift, lined up by the atoms' potentials in each slab's middle, and followed to the interface along any field there. The spin–orbit shifts of PbTe are HSE06's own, on that build. They're how far the whole zone's edges move, against the mean potential, when the coupling is turned on.", "check_against_measurements": {"summary": "The valence offsets were compared with published measurements on 103 pairs, whatever face was measured, and the conduction offsets on 40, many of them derived from measured gaps. They were 0.91 and 0.93 eV off (root mean square). Half of the valence offsets were within 0.38 eV, but 19 missed by over 1 eV, and the worst by 3.9 eV. Sorted afterwards, those with a face that is said to be made neutral by a partly filled plane, or with a warning of a field, did no better than predicting no change, and those with a gap of over 6 eV were about 1.2 eV off. The work and the dipole are unchecked. About a fifth of the library was added after this comparison: most of its magnets, ordered alloys and semimetals, every crystal of over 24 atoms, and those with Pr, Nd or a noble gas.", "properties": {"valence offset": {"bar": "missed, with a mean error in a change of 0.92 eV, against a bar of 0.35 and 1.76 for predicting no change", "least_change_taken_as_resolved": "0.95 eV"}, "conduction offset": {"bar": "missed, with a mean error in a change of 0.70 eV, against a bar of 0.35 and 1.42 for predicting no change", "least_change_taken_as_resolved": "0.95 eV"}}}, "known_limit": "Our DFT code often warns that a k-mesh, which is shifted off Γ, lacks the crystal's symmetry. For 107 bulk crystals with that warning, the HSE06 gaps were within 0.1 eV of VASP's. Its effect on the slabs is untested.", "warnings": ["Nothing tests how far the two crystals would react in time, or whether this interface could be grown. Other faces, endings or oxygen contents can give very different values."], "caution": "Some of these results are doubtful; see the notes after them.", "substrate": {"formula": "C", "space_group": "Fd-3m", "lattice_lengths_A": [3.559, 3.559, 3.559], "face": "(100)", "cells_in_the_ending": 1, "outer_planes_before_relaxing": "C, C at 0.9 Å, C at 1.8 Å, C at 2.7 Å", "hse06_gap_eV": 5.3, "r2scan_rvv10_gap_without_spin_orbit_coupling_eV": 4.34, "spin_orbit_coupling_included": false, "bare_ionisation_energy_eV": null, "bare_electron_affinity_eV": null}, "film": {"formula": "PbTe", "space_group": "Fm-3m", "lattice_lengths_A": [6.508, 6.508, 6.508], "face": "(100)", "cells_in_the_ending": 1, "outer_planes_before_relaxing": "PbTe, PbTe at 3.3 Å", "on_the_relaxed_bare_face": "each element's outermost atom lies at a depth of 0.0 Å for Te and 0.2 Å for Pb", "note": "The lattice lengths are the unstrained crystal's, and the bare levels the strained film's.", "hse06_gap_eV": 0.2, "r2scan_rvv10_gap_without_spin_orbit_coupling_eV": 1.03, "spin_orbit_coupling_included": true, "bare_ionisation_energy_eV": null, "bare_electron_affinity_eV": null}, "fit": "4 cells of PbTe(100) on 13 of C(100), with [01-1] along [015], in 82.3 Å² and 290 atoms; the film is strained by −1.4% and −1.4% in the plane and +0.3% along its normal", "values": {"valence_offset_eV": null, "conduction_offset_eV": null, "work_of_separation_J_per_m2": null, "shortest_distance_across_A": 2.17, "interface_dipole_eV": null, "alignment": null}, "standard_errors": {}, "definitions": {"valence_offset_eV": "The film's valence edge less the substrate's.", "conduction_offset_eV": "The film's conduction edge less the substrate's.", "work_of_separation_J_per_m2": "The energy to part the interface into two relaxed slabs, with the film still strained.", "shortest_distance_across_A": "The shortest distance between an atom of the substrate and one of the film.", "interface_dipole_eV": "How far joining raises the film's levels against the substrate's, from where a common vacuum level puts them."}, "search": ["C ends, before relaxing and in one cell of its face, in C, C at 0.9 Å, C at 1.8 Å, C at 2.7 Å", "PbTe ends, before relaxing and in one cell of its face, in PbTe, PbTe at 3.3 Å", "the far face of C, away from the interface, is capped with hydrogen, which the count of atoms includes"], "other_endings": [], "bonding": "shortest distance across 2.17 Å (Te–C, the film's atom first); contacts within 1.17 times their covalent radii and 0.7 Å of both atoms' shortest: Te–C 6.1 per nm² at 2.17–2.27 Å, Pb–C 8.5 per nm² at 2.26–2.58 Å", "structure": {"cell_A": [[-7.549, -5.033, 0.0], [5.033, -7.549, 0.0], [0.0, 0.0, 50.4]], "symbols": "C C C C C C C C C C C C C C C C H H C C C C C C C C C C C C C C C C H H C C C C C C C C C C C C C C C C H H C C C C C C C C C C C C C C C C H H C C C C C C C C C C C C C C C C H H C C C C C C C C C C C C C C C C H H C C C C C C C C C C C C C C C C H H C C C C C C C C C C C C C C C C H H C C C C C C C C C C C C C C C C H H C C C C C C C C C C C C C C C C H H C C C C C C C C C C C C C C C C H H C C C C C C C C C C C C C C C C H H C C C C C C C C C C C C C C C C H H Pb Te Pb Te Pb Te Pb Te Pb Te Pb Te Pb Te Pb Te Pb Te Pb Te Pb Te Pb Te Pb Te Pb Te Pb Te Pb Te Pb Te Pb Te Pb Te Pb Te Pb Te Pb Te Pb Te Pb Te Pb Te Pb Te Pb Te Pb Te", "substrate_atoms": 234, "positions_from_the_learned_potential_A": [[-4.88, -6.29, 8.26], [-5.04, -7.55, 9.1], [-3.78, -7.55, 10.0], [-3.77, -6.29, 10.88], [-5.03, -6.29, 11.77], [-5.03, -7.55, 12.65], [-3.77, -7.55, 13.54], [-3.77, -6.29, 14.43], [-5.03, -6.29, 15.32], [-5.03, -7.55, 16.21], [-3.77, -7.55, 17.1], [-3.78, -6.29, 17.97], [-5.03, -6.25, 18.85], [-5.03, -7.45, 19.7], [-3.78, -7.53, 20.62], [-3.37, -6.3, 21.42], [-5.28, -6.29, 7.24], [-3.88, -6.29, 8.01], [-4.88, -3.77, 8.26], [-5.04, -5.03, 9.1], [-3.78, -5.03, 10.0], [-3.77, -3.77, 10.88], [-5.03, -3.78, 11.77], [-5.03, -5.03, 12.65], [-3.77, -5.03, 13.54], [-3.77, -3.77, 14.43], [-5.03, -3.77, 15.32], [-5.03, -5.03, 16.21], [-3.77, -5.03, 17.1], [-3.78, -3.76, 17.99], [-5.03, -3.78, 18.9], [-5.02, -5.04, 19.81], [-3.69, -5.05, 20.61], [-3.33, -3.78, 21.42], [-5.28, -3.77, 7.24], [-3.88, -3.78, 8.01], [-2.37, -8.81, 8.26], [-2.52, -10.07, 9.1], [-1.26, -10.07, 10.0], [-1.26, -8.81, 10.88], [-2.52, -8.81, 11.77], [-2.52, -10.07, 12.65], [-1.26, -10.07, 13.54], [-1.26, -8.81, 14.43], [-2.52, -8.81, 15.32], [-2.52, -10.07, 16.21], [-1.26, -10.07, 17.1], [-1.25, -8.82, 18.0], [-2.52, -8.83, 18.88], [-2.53, -10.06, 19.84], [-1.21, -10.08, 20.76], [-0.85, -8.78, 21.52], [-2.76, -8.81, 7.24], [-1.36, -8.81, 8.01], [-2.37, -6.29, 8.26], [-2.52, -7.55, 9.1], [-1.26, -7.55, 10.0], [-1.26, -6.29, 10.88], [-2.52, -6.29, 11.77], [-2.52, -7.55, 12.65], [-1.26, -7.55, 13.54], [-1.26, -6.29, 14.43], [-2.52, -6.29, 15.32], [-2.52, -7.55, 16.21], [-1.26, -7.55, 17.1], [-1.25, -6.29, 17.98], [-2.52, -6.31, 18.84], [-2.52, -7.62, 19.74], [-1.28, -7.53, 20.69], [-1.77, -6.28, 21.45], [-2.76, -6.29, 7.24], [-1.36, -6.29, 8.01], [-2.37, -3.77, 8.26], [-2.52, -5.03, 9.1], [-1.26, -5.03, 10.0], [-1.26, -3.77, 10.88], [-2.52, -3.78, 11.77], [-2.52, -5.03, 12.65], [-1.26, -5.03, 13.54], [-1.26, -3.77, 14.43], [-2.52, -3.77, 15.32], [-2.52, -5.03, 16.21], [-1.26, -5.03, 17.1], [-1.26, -3.77, 17.99], [-2.52, -3.75, 18.86], [-2.52, -5.04, 19.65], [-1.37, -5.04, 20.65], [-1.73, -3.81, 21.47], [-2.76, -3.77, 7.24], [-1.36, -3.78, 8.01], [2.66, -8.81, 8.26], [-2.52, -2.52, 9.1], [-1.26, -2.52, 10.0], [-1.26, -1.26, 10.88], [2.52, -8.81, 11.77], [-2.52, -2.52, 12.65], [-1.26, -2.52, 13.54], [-1.26, -1.26, 14.43], [2.52, -8.81, 15.32], [-2.52, -2.52, 16.21], [-1.26, -2.52, 17.1], [-1.26, -1.26, 17.99], [2.51, -8.81, 18.87], [-2.51, -2.44, 19.78], [-1.24, -2.55, 20.71], [-0.74, -1.31, 21.54], [2.27, -8.81, 7.24], [-1.36, -1.26, 8.01], [0.15, -8.81, 8.26], [-0.01, -10.07, 9.1], [1.26, -10.07, 10.0], [1.26, -8.81, 10.88], [-0.0, -8.81, 11.77], [-0.0, -10.07, 12.65], [1.26, -10.07, 13.54], [1.26, -8.81, 14.43], [-0.0, -8.81, 15.32], [-0.0, -10.07, 16.21], [1.26, -10.07, 17.1], [1.25, -8.8, 17.99], [0.0, -8.8, 18.91], [0.01, -10.1, 19.78], [1.27, -10.04, 20.69], [0.82, -8.78, 21.55], [-0.25, -8.81, 7.24], [1.15, -8.81, 8.01], [0.15, -6.29, 8.26], [-0.01, -7.55, 9.1], [1.26, -7.55, 10.0], [1.26, -6.29, 10.88], [-0.0, -6.29, 11.77], [-0.0, -7.55, 12.65], [1.26, -7.55, 13.54], [1.26, -6.29, 14.43], [-0.0, -6.29, 15.32], [-0.0, -7.55, 16.21], [1.26, -7.55, 17.1], [1.26, -6.3, 17.99], [0.0, -6.28, 18.9], [-0.01, -7.47, 19.8], [1.25, -7.53, 20.74], [1.74, -6.25, 21.5], [-0.25, -6.29, 7.24], [1.15, -6.29, 8.01], [0.15, -3.77, 8.26], [-0.01, -5.03, 9.1], [1.26, -5.03, 10.0], [1.26, -3.77, 10.88], [-0.0, -3.78, 11.77], [-0.0, -5.03, 12.65], [1.26, -5.03, 13.54], [1.26, -3.77, 14.43], [-0.0, -3.77, 15.32], [-0.0, -5.03, 16.21], [1.26, -5.03, 17.1], [1.26, -3.78, 17.98], [-0.0, -3.79, 18.89], [-0.0, -5.03, 19.84], [1.36, -5.03, 20.66], [1.82, -3.75, 21.32], [-0.25, -3.77, 7.24], [1.15, -3.78, 8.01], [0.15, -1.26, 8.26], [-0.01, -2.52, 9.1], [1.26, -2.52, 10.0], [-6.29, -6.29, 10.88], [-0.0, -1.26, 11.77], [-0.0, -2.52, 12.65], [1.26, -2.52, 13.54], [-6.29, -6.29, 14.43], [-0.0, -1.26, 15.32], [-0.0, -2.52, 16.21], [1.26, -2.52, 17.1], [-6.3, -6.28, 17.99], [-0.01, -1.26, 18.9], [0.0, -2.6, 19.77], [1.27, -2.5, 20.64], [-6.65, -6.31, 21.47], [-0.25, -1.26, 7.24], [-6.39, -6.29, 8.01], [-2.37, -11.32, 8.26], [5.03, -7.55, 9.1], [-6.29, -5.03, 10.0], [-1.26, -11.32, 10.88], [-2.52, -11.32, 11.77], [0.0, 0.0, 12.65], [-6.29, -5.03, 13.54], [-1.26, -11.32, 14.43], [-2.52, -11.32, 15.32], [0.0, 0.0, 16.21], [-6.29, -5.03, 17.1], [-1.26, -11.32, 18.0], [-2.52, -11.31, 18.9], [-2.53, -12.53, 19.78], [-6.32, -5.03, 20.72], [-1.27, -11.35, 21.61], [-2.76, -11.32, 7.24], [-1.36, -11.33, 8.01], [2.66, -6.29, 8.26], [2.51, -7.55, 9.1], [3.77, -7.55, 10.0], [3.78, -6.29, 10.88], [2.52, -6.29, 11.77], [2.52, -7.55, 12.65], [3.77, -7.55, 13.54], [3.77, -6.29, 14.43], [2.52, -6.29, 15.32], [2.52, -7.55, 16.21], [3.77, -7.55, 17.1], [3.78, -6.3, 17.99], [2.52, -6.32, 18.86], [2.51, -7.62, 19.79], [3.77, -7.56, 20.72], [3.35, -6.29, 21.47], [2.27, -6.29, 7.24], [3.67, -6.29, 8.01], [-4.88, -8.81, 8.26], [2.51, -5.03, 9.1], [-3.78, -10.07, 10.0], [-3.77, -8.81, 10.88], [2.52, -3.78, 11.77], [2.52, -5.03, 12.65], [-3.77, -10.07, 13.54], [-3.77, -8.81, 14.43], [2.52, -3.77, 15.32], [2.52, -5.03, 16.21], [-3.77, -10.07, 17.1], [-3.77, -8.81, 17.98], [-5.03, -8.79, 18.84], [2.52, -5.05, 19.65], [-3.86, -10.07, 20.65], [-4.32, -8.78, 21.3], [2.27, -3.77, 7.24], [-3.88, -8.81, 8.01], [0.36, -6.32, 42.99], [-2.78, -5.69, 43.16], [-2.78, -5.69, 40.02], [0.37, -6.33, 39.91], [0.36, -6.32, 36.63], [-2.78, -5.69, 36.63], [-2.78, -5.69, 33.36], [0.36, -6.32, 33.36], [0.36, -6.32, 30.1], [-2.78, -5.69, 30.1], [-2.73, -5.69, 26.95], [0.35, -6.31, 27.0], [-1.56, -5.16, 23.59], [-4.72, -3.91, 23.12], [-3.41, -8.83, 42.99], [0.99, -3.17, 43.16], [1.0, -3.18, 40.02], [-3.41, -8.84, 39.91], [-3.41, -8.84, 36.63], [0.99, -3.17, 36.63], [0.99, -3.17, 33.36], [-3.41, -8.84, 33.36], [-3.41, -8.84, 30.1], [0.99, -3.17, 30.1], [1.04, -3.15, 26.98], [-3.42, -8.87, 26.91], [-5.04, -6.85, 23.36], [-1.01, -1.74, 23.69], [-2.15, -2.54, 42.99], [-0.27, -9.47, 43.16], [-0.26, -9.47, 40.02], [-2.15, -2.55, 39.91], [-2.16, -2.55, 36.63], [-0.27, -9.47, 36.63], [-0.27, -9.47, 33.36], [-2.16, -2.55, 33.36], [-2.16, -2.55, 30.1], [-0.27, -9.47, 30.1], [-0.25, -9.45, 26.96], [-2.15, -2.59, 27.02], [1.15, -8.65, 23.99], [-1.92, -8.52, 23.49], [-5.93, -5.06, 42.99], [3.51, -6.95, 43.16], [3.51, -6.95, 40.02], [-5.93, -5.07, 39.91], [-5.93, -5.06, 36.63], [3.51, -6.95, 36.63], [3.51, -6.95, 33.36], [-5.93, -5.06, 33.36], [-5.93, -5.06, 30.1], [3.51, -6.95, 30.1], [3.6, -6.95, 26.92], [-5.93, -5.06, 26.91], [-2.99, -11.28, 23.5], [1.3, -5.71, 23.61]], "relaxed_positions_A": [[-4.88, -6.29, 8.26], [-5.04, -7.55, 9.1], [-3.78, -7.55, 10.0], [-3.77, -6.29, 10.88], [-5.03, -6.29, 11.77], [-5.03, -7.55, 12.65], [-3.77, -7.55, 13.54], [-3.77, -6.29, 14.43], [-5.03, -6.29, 15.32], [-5.03, -7.55, 16.21], [-3.77, -7.55, 17.1], [-3.77, -6.29, 17.97], [-5.03, -6.25, 18.86], [-5.03, -7.46, 19.71], [-3.78, -7.54, 20.63], [-3.39, -6.31, 21.45], [-5.28, -6.29, 7.24], [-3.88, -6.29, 8.01], [-4.88, -3.77, 8.26], [-5.04, -5.03, 9.1], [-3.78, -5.03, 10.0], [-3.77, -3.77, 10.88], [-5.03, -3.78, 11.77], [-5.03, -5.03, 12.65], [-3.77, -5.03, 13.54], [-3.77, -3.77, 14.43], [-5.03, -3.77, 15.32], [-5.03, -5.03, 16.21], [-3.77, -5.03, 17.1], [-3.77, -3.77, 17.99], [-5.03, -3.78, 18.9], [-5.02, -5.03, 19.81], [-3.7, -5.05, 20.63], [-3.34, -3.78, 21.43], [-5.28, -3.77, 7.24], [-3.88, -3.78, 8.01], [-2.37, -8.81, 8.26], [-2.52, -10.07, 9.1], [-1.26, -10.07, 10.0], [-1.26, -8.81, 10.88], [-2.52, -8.81, 11.77], [-2.52, -10.07, 12.65], [-1.26, -10.07, 13.54], [-1.26, -8.81, 14.43], [-2.52, -8.81, 15.32], [-2.52, -10.07, 16.21], [-1.26, -10.07, 17.1], [-1.25, -8.82, 18.0], [-2.51, -8.84, 18.89], [-2.52, -10.07, 19.84], [-1.21, -10.08, 20.74], [-0.86, -8.79, 21.5], [-2.76, -8.81, 7.24], [-1.36, -8.81, 8.01], [-2.37, -6.29, 8.26], [-2.52, -7.55, 9.1], [-1.26, -7.55, 10.0], [-1.26, -6.29, 10.88], [-2.52, -6.29, 11.77], [-2.52, -7.55, 12.65], [-1.26, -7.55, 13.54], [-1.26, -6.29, 14.43], [-2.52, -6.29, 15.32], [-2.52, -7.55, 16.21], [-1.26, -7.55, 17.1], [-1.26, -6.29, 17.99], [-2.52, -6.31, 18.85], [-2.52, -7.63, 19.76], [-1.27, -7.55, 20.7], [-1.77, -6.3, 21.49], [-2.76, -6.29, 7.24], [-1.36, -6.29, 8.01], [-2.37, -3.77, 8.26], [-2.52, -5.03, 9.1], [-1.26, -5.03, 10.0], [-1.26, -3.77, 10.88], [-2.52, -3.78, 11.77], [-2.52, -5.03, 12.65], [-1.26, -5.03, 13.54], [-1.26, -3.77, 14.43], [-2.52, -3.77, 15.32], [-2.52, -5.03, 16.21], [-1.26, -5.03, 17.1], [-1.26, -3.77, 17.99], [-2.51, -3.76, 18.87], [-2.52, -5.04, 19.67], [-1.37, -5.04, 20.68], [-1.72, -3.8, 21.5], [-2.76, -3.77, 7.24], [-1.36, -3.78, 8.01], [2.66, -8.81, 8.26], [-2.52, -2.52, 9.1], [-1.26, -2.52, 10.0], [-1.26, -1.26, 10.88], [2.52, -8.81, 11.77], [-2.52, -2.52, 12.65], [-1.26, -2.52, 13.54], [-1.26, -1.26, 14.43], [2.52, -8.81, 15.32], [-2.52, -2.52, 16.21], [-1.26, -2.52, 17.1], [-1.25, -1.26, 18.0], [2.52, -8.81, 18.87], [-2.5, -2.44, 19.79], [-1.24, -2.54, 20.72], [-0.76, -1.29, 21.53], [2.27, -8.81, 7.24], [-1.36, -1.26, 8.01], [0.15, -8.81, 8.26], [-0.01, -10.07, 9.1], [1.26, -10.07, 10.0], [1.26, -8.81, 10.88], [-0.0, -8.81, 11.77], [0.0, -10.07, 12.65], [1.26, -10.07, 13.54], [1.26, -8.81, 14.43], [0.0, -8.81, 15.32], [0.0, -10.07, 16.21], [1.26, -10.07, 17.1], [1.26, -8.8, 18.0], [0.0, -8.8, 18.91], [0.02, -10.1, 19.78], [1.27, -10.04, 20.7], [0.83, -8.78, 21.58], [-0.25, -8.81, 7.24], [1.15, -8.81, 8.01], [0.15, -6.29, 8.26], [-0.01, -7.55, 9.1], [1.26, -7.55, 10.0], [1.26, -6.29, 10.88], [-0.0, -6.29, 11.77], [0.0, -7.55, 12.65], [1.26, -7.55, 13.54], [1.26, -6.29, 14.43], [0.0, -6.29, 15.32], [0.0, -7.55, 16.21], [1.26, -7.55, 17.1], [1.25, -6.3, 17.99], [-0.01, -6.27, 18.91], [-0.0, -7.48, 19.8], [1.24, -7.54, 20.74], [1.72, -6.25, 21.5], [-0.25, -6.29, 7.24], [1.15, -6.29, 8.01], [0.15, -3.77, 8.26], [-0.01, -5.03, 9.1], [1.26, -5.03, 10.0], [1.26, -3.77, 10.88], [-0.0, -3.78, 11.77], [0.0, -5.03, 12.65], [1.26, -5.03, 13.54], [1.26, -3.77, 14.43], [0.0, -3.77, 15.32], [0.0, -5.03, 16.21], [1.26, -5.03, 17.1], [1.25, -3.78, 17.98], [-0.0, -3.8, 18.9], [-0.01, -5.03, 19.86], [1.35, -5.03, 20.66], [1.82, -3.75, 21.33], [-0.25, -3.77, 7.24], [1.15, -3.78, 8.01], [0.15, -1.26, 8.26], [-0.01, -2.52, 9.1], [1.26, -2.52, 10.0], [-6.29, -6.29, 10.88], [-0.0, -1.26, 11.77], [0.0, -2.52, 12.65], [1.26, -2.52, 13.54], [-6.29, -6.29, 14.43], [0.0, -1.26, 15.32], [0.0, -2.52, 16.21], [1.26, -2.52, 17.1], [-6.29, -6.28, 17.99], [-0.0, -1.26, 18.9], [0.01, -2.59, 19.78], [1.28, -2.5, 20.64], [-6.64, -6.31, 21.48], [-0.25, -1.26, 7.24], [-6.39, -6.29, 8.01], [-2.37, -11.32, 8.26], [5.03, -7.55, 9.1], [-6.29, -5.03, 10.0], [-1.26, -11.32, 10.88], [-2.52, -11.32, 11.77], [0.0, 0.0, 12.65], [-6.29, -5.03, 13.54], [-1.26, -11.32, 14.43], [-2.52, -11.32, 15.32], [0.0, 0.0, 16.21], [-6.29, -5.03, 17.1], [-1.26, -11.32, 18.0], [-2.52, -11.31, 18.9], [-2.52, -12.54, 19.78], [-6.31, -5.03, 20.72], [-1.26, -11.34, 21.61], [-2.76, -11.32, 7.24], [-1.36, -11.33, 8.01], [2.66, -6.29, 8.26], [2.51, -7.55, 9.1], [3.77, -7.55, 10.0], [3.78, -6.29, 10.88], [2.52, -6.29, 11.77], [2.52, -7.55, 12.65], [3.77, -7.55, 13.54], [3.77, -6.29, 14.43], [2.52, -6.29, 15.32], [2.52, -7.55, 16.21], [3.77, -7.55, 17.1], [3.77, -6.3, 17.99], [2.51, -6.32, 18.86], [2.51, -7.62, 19.79], [3.78, -7.56, 20.71], [3.34, -6.29, 21.46], [2.27, -6.29, 7.24], [3.67, -6.29, 8.01], [-4.88, -8.81, 8.26], [2.51, -5.03, 9.1], [-3.78, -10.07, 10.0], [-3.77, -8.81, 10.88], [2.52, -3.78, 11.77], [2.52, -5.03, 12.65], [-3.77, -10.07, 13.54], [-3.77, -8.81, 14.43], [2.52, -3.77, 15.32], [2.52, -5.03, 16.21], [-3.77, -10.07, 17.1], [-3.77, -8.81, 17.98], [-5.03, -8.79, 18.84], [2.51, -5.05, 19.65], [-3.86, -10.08, 20.65], [-4.31, -8.79, 21.3], [2.27, -3.77, 7.24], [-3.88, -8.81, 8.01], [0.34, -6.3, 43.06], [-2.81, -5.68, 43.22], [-2.8, -5.68, 40.09], [0.34, -6.31, 39.97], [0.33, -6.31, 36.69], [-2.81, -5.68, 36.69], [-2.81, -5.68, 33.43], [0.33, -6.31, 33.43], [0.33, -6.31, 30.16], [-2.81, -5.68, 30.16], [-2.82, -5.68, 27.04], [0.3, -6.29, 27.06], [-1.52, -5.09, 23.62], [-4.69, -3.9, 23.13], [-3.44, -8.82, 43.06], [0.96, -3.16, 43.22], [0.97, -3.17, 40.09], [-3.44, -8.83, 39.97], [-3.44, -8.82, 36.69], [0.96, -3.16, 36.69], [0.96, -3.16, 33.43], [-3.44, -8.82, 33.43], [-3.44, -8.82, 30.16], [0.96, -3.16, 30.16], [0.99, -3.13, 27.05], [-3.46, -8.84, 26.99], [-5.05, -6.8, 23.36], [-1.01, -1.62, 23.68], [-2.18, -2.53, 43.06], [-0.29, -9.45, 43.22], [-0.29, -9.46, 40.09], [-2.18, -2.54, 39.97], [-2.18, -2.53, 36.69], [-0.29, -9.45, 36.69], [-0.29, -9.45, 33.43], [-2.18, -2.53, 33.43], [-2.18, -2.53, 30.16], [-0.29, -9.45, 30.16], [-0.3, -9.44, 27.04], [-2.18, -2.56, 27.06], [1.12, -8.62, 24.02], [-2.0, -8.55, 23.45], [-5.95, -5.05, 43.06], [3.48, -6.94, 43.22], [3.49, -6.94, 40.09], [-5.95, -5.06, 39.97], [-5.96, -5.05, 36.69], [3.48, -6.94, 36.69], [3.48, -6.94, 33.43], [-5.96, -5.05, 33.43], [-5.96, -5.05, 30.16], [3.48, -6.94, 30.16], [3.48, -6.92, 27.07], [-5.98, -5.03, 26.97], [-2.95, -11.28, 23.34], [1.33, -5.68, 23.61]], "largest_force_eV_per_A": 0.181}, "notes_on_the_results": {"warnings": ["Alone, the slab of C has states deep in its gap, as a face that isn't fully reconstructed does. Its bare levels, the dipole and the work may therefore be far from a real surface's, and so may the line-up where the crystals hardly bond.", "Spin–orbit coupling may close or invert PbTe's gap, so its edges may be out by a few tenths of an eV.", "The joined cell has next to no gap in r²SCAN, so the offsets depend on how the states there are filled.", "The joined cell has rearranged, moving an atom of Te in PbTe by 2.6 Å, and another search could end elsewhere.", "The comparison with measurements had no search of the whole zone, and took every spin–orbit shift from r²SCAN, so it doesn't test how the edges of PbTe are found here."], "why_null": "Values of bare_ionisation_energy_eV, bare_electron_affinity_eV, work_of_separation_J_per_m2, interface_dipole_eV, valence_offset_eV, conduction_offset_eV and alignment that aren't known to be sound are left out."}, "run_times": ["structure search with the learned potential PET-MAD and D3 (290 atoms): 1,242 s on 16 vCPUs (AMD EPYC).", "r²SCAN+rVV10 potentials and edges of a bulk crystal in our DFT code, 2 runs (2 atoms): 7 to 8 s each on 16 vCPUs (AMD EPYC, Intel Xeon).", "HSE06 band edges of a bulk crystal in our DFT code, 2 runs (2 atoms): 4 to 7 s each on 16 vCPUs (AMD EPYC).", "r²SCAN+rVV10 relaxation of a slab in our DFT code, 3 runs (56 to 290 atoms): 67 to 1,614 s each on 16 vCPUs (AMD EPYC).", "r²SCAN+rVV10 single point of a slab in our DFT code (290 atoms): 378 s on 60 vCPUs (Intel Xeon).", "r²SCAN+rVV10 single point of a slab in our DFT code, 2 runs (56 to 234 atoms): 135 to 156 s each on 16 vCPUs (AMD EPYC).", "HSE06 band edges of C, at listed points and over the zone, in our DFT code (2 atoms): 6 s on 16 vCPUs (AMD EPYC).", "HSE06 band edges of PbTe, at listed points and over the zone, in our DFT code (2 atoms): 8 s on 16 vCPUs (AMD EPYC).", "HSE06 band edges of PbTe over the zone, without and with spin–orbit coupling, each started from r²SCAN, in our DFT code (2 atoms): 23 s on 16 vCPUs (Intel Xeon)."]}